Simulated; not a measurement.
{"formula": "HfNb8", "space_group": "C2/m", "property": "Bader charges", "method": {"name": "r²SCAN, with Bader's analysis of the density", "program": "our DFT code", "known_error": "In our tests on over 100 crystals, our DFT code's and VASP's mean charges of an element differed by 0.01 e in the median, and by about 0.3 e at most, in perchlorates, where our DFT code's match a calculation with all the electrons."}, "notes": ["Sites are numbered by element in the order of the structure's list, and are given only where an element's atoms differ by 0.05 e or more.", "A Bader charge is not an oxidation state: in a salt it's usually smaller, and in an alloy it also counts how the atoms share the space.", "Our own script averages the atoms' charges, and gives any maximum of the density on a bond between two like atoms of a non-metal or metalloid to those atoms.", "Electrons between the atoms, as in an electride, count as an atom's unless the density has a maximum there.", "The values leave out spin–orbit coupling."], "structure": {"cell": {"a": 10.522, "b": 3.324, "c": 10.025, "beta": 108.67}, "sites": [["Hf", "2a", 0, 0, 0], ["Nb", "4i", 0.002, 0, 0.3317], ["Nb", "4i", 0.325, 0, 0.1159], ["Nb", "4i", 0.3273, 0, 0.7663], ["Nb", "4i", 0.3372, 0, 0.4469]], "relaxed_in": "r²SCAN", "starting_structure": "a guess, made by putting other elements into another crystal's structure, and relaxing or resizing it with learned potentials"}, "values": {"mean_charges_e": {"Hf": 0.71, "Nb": -0.09}, "charges_of_unlike_sites_e": {"Nb1": -0.03, "Nb2": -0.19, "Nb3": -0.17, "Nb4": 0.03}, "mean_basin_volumes_Å3": {"Hf": 17.1, "Nb": 18.6}}, "ground_state": {"method": "r²SCAN", "program": "our DFT code", "energy_above_hull_meV_per_atom": 20, "magnetic_order": "none"}, "run_times": {"this_property": ["Our DFT code, r²SCAN single point with Bader charges (9 atoms, 540 k-points): 22 s on 16 vCPUs (AMD EPYC)."]}}